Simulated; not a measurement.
{"material": "Ia-3 Lu₂O₃(100) on P4/nmm Ba₂OTe(001)", "family": "junctions of semiconductors and insulators", "design": {"substrate": "Ba2OTe", "film": "Lu2O3", "fit": 1}, "method": "One abrupt interface between two stoichiometric slabs in vacuum, at 0 K, with the film strained to the substrate. Indices are on the axes of each space group's standard setting. Each crystal was relaxed beforehand in r²SCAN+rVV10 in VASP. The learned potential PET-MAD ranked its faces and endings, and with D3 chose the arrangement, and but for magnetic metals and some other magnets set the film's thinning and inner displacements and each slab's far face, which DFT holds as they are. r²SCAN+rVV10 in our DFT code (PAW, 480 eV, dipole correction) relaxed up to 6 Å on each side of the interface, and the same atoms of each slab alone, for up to three pairs of endings. The values are those of the pair with the highest work of separation less the cost of its two cuts, which is the potential's less what the bare slabs gain in DFT. Band edges are those of the unstrained bulk crystals in HSE06, plus any spin–orbit shift from r²SCAN in VASP, lined up by the atoms' potentials in each slab's middle, and followed to the interface along any field there.", "check_against_measurements": {"summary": "The valence offsets were compared with published measurements on 103 pairs, whatever face was measured, and the conduction offsets on 40, many of them derived from measured gaps. They were 0.91 and 0.93 eV off (root mean square). Half of the valence offsets were within 0.38 eV, but 19 missed by over 1 eV, and the worst by 3.9 eV. Sorted afterwards, those with a face that is said to be made neutral by a partly filled plane, or with a warning of a field, did no better than predicting no change, and those with a gap of over 6 eV were about 1.2 eV off. The work and the dipole are unchecked. About a fifth of the library was added after this comparison: most of its magnets, ordered alloys and semimetals, every crystal of over 24 atoms, and those with Pr, Nd or a noble gas.", "properties": {"valence offset": {"bar": "missed, with a mean error in a change of 0.92 eV, against a bar of 0.35 and 1.76 for predicting no change", "least_change_taken_as_resolved": "0.95 eV"}, "conduction offset": {"bar": "missed, with a mean error in a change of 0.70 eV, against a bar of 0.35 and 1.42 for predicting no change", "least_change_taken_as_resolved": "0.95 eV"}}}, "warnings": ["The 4f electrons of Lu are held in the core, as for a trivalent atom, by pslibrary's PAW files with an added f projector that was set by agreement with VASP.", "Only those faces of Lu₂O₃ that have small cells were tried, so it may have one of lower energy.", "Nothing tests how far the two crystals would react in time, or whether this interface could be grown. Other faces, endings or oxygen contents can give very different values."], "caution": "Some of these results are doubtful; see the notes after them.", "substrate": {"formula": "Ba2OTe", "space_group": "P4/nmm", "face": "(001)", "cells_in_the_ending": 1, "outer_planes_before_relaxing": "Ba, Te at 0.4 Å, O at 2.4 Å", "on_the_relaxed_bare_face": "each element's outermost atom lies at a depth of 0.0 Å for Ba, 0.3 Å for Te and 2.4 Å for O", "hse06_gap_eV": 2.42, "r2scan_rvv10_gap_without_spin_orbit_coupling_eV": 2.1, "spin_orbit_coupling_included": true, "bare_ionisation_energy_eV": 4.44, "bare_electron_affinity_eV": 2.03}, "film": {"formula": "Lu2O3", "space_group": "Ia-3", "face": "(100)", "cells_in_the_ending": 1, "outer_planes_before_relaxing": "O, Lu₂ at 1.2 Å, Lu₂ at 1.6 Å, O₇ at 2.4 Å (the cut goes through a plane of O₈, and leaves it partly filled, with O)", "on_the_relaxed_bare_face": "each element's outermost atom lies at a depth of 0.0 Å for O and 1.2 Å for Lu", "note": "The lattice lengths are the unstrained crystal's, and the bare levels the strained film's.", "hse06_gap_eV": 5.72, "r2scan_rvv10_gap_without_spin_orbit_coupling_eV": 4.64, "spin_orbit_coupling_included": true, "bare_ionisation_energy_eV": 5.82, "bare_electron_affinity_eV": 0.11}, "fit": "1 cell of Lu₂O₃(100) on 4 of Ba₂OTe(001), with [010] along [100], in 101.7 Å² and 224 atoms; the film is strained by −1.5% and −1.5% in the plane and +1.7% along its normal", "values": {"valence_offset_eV": -1.89, "conduction_offset_eV": 1.41, "work_of_separation_J_per_m2": 0.89, "shortest_distance_across_A": 2.39, "interface_dipole_eV": -0.51, "alignment": "straddling (type I), with the lower conduction edge in Ba₂OTe and the higher valence edge in Ba₂OTe"}, "standard_errors": {}, "definitions": {"valence_offset_eV": "The film's valence edge less the substrate's.", "conduction_offset_eV": "The film's conduction edge less the substrate's.", "work_of_separation_J_per_m2": "The energy to part the interface into two relaxed slabs, with the film still strained.", "shortest_distance_across_A": "The shortest distance between an atom of the substrate and one of the film.", "interface_dipole_eV": "How far joining raises the film's levels against the substrate's, from where a common vacuum level puts them."}, "search": ["the learned potential PET-MAD, with D3's dispersion, relaxed 32 placings of 2 pairs of endings, and has a work of separation of 0.89 J/m² for this one", "Ba₂OTe ends, before relaxing and in one cell of its face, in Ba, Te at 0.4 Å, O at 2.4 Å", "Lu₂O₃ ends, before relaxing and in one cell of its face, in O, Lu₂ at 1.2 Å, Lu₂ at 1.6 Å, O₇ at 2.4 Å (the cut goes through a plane of O₈, and leaves it partly filled, with O)"], "other_endings": ["in the same DFT with Lu₂O₃ ending in O₂, Lu₂ at 1.2 Å, Lu₂ at 1.6 Å, O₆ at 2.4 Å (the cut goes through a plane of O₈, and leaves it partly filled, with O₂), which ranks 0.17 J/m² behind: valence offset −2.45 eV, conduction offset +0.85 eV, dipole +0.90 eV and work of separation 0.67 J/m², with a bare ionisation energy of 7.79 eV for Lu₂O₃ and O–Ba nearest across (its joined cell's furthest atom, of Te, moved 0.63 Å; less sure, for states deep in a bare slab's gap)"], "bonding": "shortest distance across 2.39 Å (O–Ba, the film's atom first); contacts within 1.17 times their covalent radii and 0.7 Å of both atoms' shortest: O–Ba 4.9 per nm² at 2.39–2.93 Å, Lu–Te 4.9 per nm² at 3.03–3.31 Å, Lu–Ba 1.0 per nm² at 3.32 Å", "structure": {"cell_A": [[10.083, 0.0, 0.0], [0.0, 10.083, 0.0], [0.0, 0.0, 56.0]], "symbols": "Ba Te O Ba Ba O Te Ba Ba Te O Ba Ba O Te Ba Ba Te O Ba Ba O Te Ba Ba Te O Ba Ba O Te Ba Ba Te O Ba Ba O Te Ba Ba Te O Ba Ba O Te Ba Ba Te O Ba Ba O Te Ba Ba Te O Ba Ba O Te Ba O Lu Lu Lu Lu O O O O O O O O O O O Lu Lu Lu Lu Lu Lu Lu Lu O O O O O O O O O O O O Lu Lu Lu Lu Lu Lu Lu Lu O O O O O O O O O O O O Lu Lu Lu Lu Lu Lu Lu Lu O O O O O O O O O O O O Lu Lu Lu Lu Lu Lu Lu Lu O O O O O O O O O O O O Lu Lu Lu Lu Lu Lu Lu Lu O O O O O O O O O O O O Lu Lu Lu Lu Lu Lu Lu Lu O O O O O O O O O O O O Lu Lu Lu Lu Lu Lu Lu Lu O O O O O O O O O O O Lu Lu Lu Lu O", "substrate_atoms": 64, "positions_from_the_learned_potential_A": [[0.0, 2.52, 7.59], [2.52, 0.0, 7.91], [0.0, 2.53, 9.97], [10.08, 10.08, 10.87], [2.51, 2.52, 10.87], [2.52, 0.0, 11.75], [0.0, 2.52, 13.83], [2.52, 0.0, 14.19], [0.0, 2.52, 17.5], [2.52, 0.0, 17.86], [0.0, 2.52, 19.94], [0.03, 10.07, 20.69], [2.5, 2.59, 20.84], [2.36, 0.14, 21.87], [9.55, 2.77, 24.17], [2.11, 0.0, 24.22], [0.0, 7.57, 7.59], [2.52, 5.04, 7.91], [0.0, 7.57, 9.97], [10.08, 5.04, 10.87], [2.51, 7.56, 10.87], [2.52, 5.04, 11.75], [0.0, 7.56, 13.83], [2.52, 5.04, 14.19], [0.0, 7.56, 17.5], [2.52, 5.04, 17.86], [0.0, 7.56, 19.94], [0.01, 5.06, 20.89], [2.52, 7.49, 20.95], [2.51, 5.01, 21.42], [0.29, 7.31, 23.66], [2.27, 4.65, 25.68], [5.05, 2.52, 7.59], [7.56, 0.0, 7.91], [5.05, 2.53, 9.97], [5.04, 10.08, 10.87], [7.56, 2.52, 10.87], [7.56, 0.0, 11.75], [5.04, 2.52, 13.83], [7.56, 0.0, 14.19], [5.04, 2.52, 17.5], [7.56, 0.0, 17.86], [5.04, 2.52, 19.94], [4.95, 0.0, 20.89], [7.57, 2.57, 20.83], [7.57, 0.0, 21.61], [5.11, 2.49, 24.16], [7.8, 9.86, 23.96], [5.05, 7.57, 7.59], [7.56, 5.04, 7.91], [5.05, 7.57, 9.97], [5.04, 5.04, 10.87], [7.56, 7.56, 10.87], [7.56, 5.04, 11.75], [5.04, 7.56, 13.83], [7.56, 5.04, 14.19], [5.04, 7.56, 17.5], [7.56, 5.04, 17.86], [5.04, 7.56, 19.94], [4.94, 5.05, 20.72], [7.56, 7.59, 20.63], [7.42, 5.17, 21.6], [4.78, 8.0, 23.95], [7.27, 5.55, 23.94], [0.56, 0.48, 48.41], [1.56, 4.32, 47.19], [1.79, 9.46, 47.21], [4.52, 6.47, 46.87], [9.34, 1.17, 46.94], [2.71, 7.64, 46.43], [7.9, 9.91, 46.15], [0.91, 2.72, 46.23], [5.95, 5.17, 46.19], [0.33, 5.44, 46.1], [3.17, 0.33, 46.1], [5.18, 2.1, 45.93], [8.27, 2.62, 45.74], [5.5, 7.77, 45.65], [0.52, 10.08, 45.64], [3.17, 4.96, 46.09], [1.96, 1.47, 44.74], [6.77, 1.31, 44.96], [6.76, 6.35, 44.64], [1.78, 6.47, 44.75], [4.78, 3.77, 44.92], [9.02, 9.08, 44.6], [4.05, 9.03, 44.76], [9.6, 3.83, 44.74], [5.55, 9.98, 43.63], [8.18, 4.99, 43.65], [3.18, 2.94, 43.67], [0.53, 7.87, 43.71], [5.43, 5.46, 43.34], [3.26, 7.42, 43.42], [0.42, 2.38, 43.37], [8.31, 0.43, 43.3], [0.88, 5.16, 43.27], [5.98, 2.68, 43.29], [2.81, 0.14, 43.24], [7.85, 7.73, 43.34], [9.41, 6.43, 42.44], [4.41, 1.44, 42.47], [6.87, 9.3, 42.1], [1.85, 8.65, 42.12], [1.84, 3.61, 42.12], [6.86, 4.21, 42.11], [9.41, 1.42, 41.77], [4.35, 6.45, 41.78], [7.85, 2.71, 40.94], [2.8, 5.14, 40.94], [5.92, 7.75, 40.94], [0.87, 0.1, 40.94], [3.28, 2.37, 40.84], [5.44, 0.44, 40.84], [8.33, 5.46, 40.83], [0.4, 7.43, 40.84], [3.16, 7.89, 40.52], [0.54, 2.86, 40.52], [5.57, 5.0, 40.52], [8.19, 10.04, 40.52], [6.88, 6.45, 39.49], [1.84, 6.45, 39.48], [1.84, 1.41, 39.49], [6.88, 1.4, 39.49], [9.74, 8.98, 39.48], [4.03, 3.92, 39.49], [9.07, 3.92, 39.48], [4.7, 8.98, 39.49], [0.53, 5.0, 38.45], [3.14, 10.04, 38.45], [8.2, 7.89, 38.45], [5.58, 2.85, 38.45], [0.4, 0.44, 38.13], [8.32, 2.37, 38.13], [5.44, 7.43, 38.14], [3.29, 5.46, 38.14], [5.91, 0.1, 38.03], [0.88, 7.75, 38.03], [7.84, 5.14, 38.03], [2.81, 2.71, 38.03], [4.36, 1.4, 37.22], [9.41, 6.45, 37.23], [1.84, 4.26, 36.89], [6.89, 3.6, 36.88], [6.89, 8.64, 36.89], [1.84, 9.3, 36.88], [4.36, 6.45, 36.55], [9.41, 1.41, 36.54], [2.81, 7.75, 35.74], [7.84, 0.1, 35.74], [0.88, 2.71, 35.74], [5.91, 5.14, 35.74], [8.32, 7.41, 35.64], [0.4, 5.48, 35.64], [3.29, 0.42, 35.63], [5.44, 2.39, 35.63], [8.2, 2.85, 35.32], [5.58, 7.9, 35.32], [0.52, 10.04, 35.32], [3.15, 4.99, 35.31], [1.84, 1.41, 34.28], [6.89, 1.41, 34.28], [6.88, 6.45, 34.28], [1.84, 6.45, 34.28], [4.7, 3.94, 34.28], [9.07, 8.96, 34.28], [4.03, 8.96, 34.28], [9.74, 3.94, 34.28], [5.57, 10.04, 33.25], [8.19, 5.0, 33.25], [3.16, 2.85, 33.25], [0.54, 7.89, 33.25], [5.44, 5.49, 32.93], [3.28, 7.41, 32.93], [0.4, 2.39, 32.93], [8.33, 0.42, 32.93], [0.87, 5.14, 32.82], [5.92, 2.71, 32.82], [2.8, 0.1, 32.82], [7.85, 7.75, 32.82], [9.4, 6.43, 32.01], [4.37, 1.42, 32.01], [6.87, 9.27, 31.69], [1.83, 8.65, 31.67], [1.86, 3.64, 31.65], [6.89, 4.23, 31.67], [9.42, 1.42, 31.33], [4.32, 6.41, 31.32], [7.89, 2.71, 30.54], [2.75, 5.16, 30.42], [5.92, 7.69, 30.58], [0.87, 0.11, 30.35], [3.3, 2.38, 30.36], [5.45, 0.43, 30.41], [8.34, 5.45, 30.37], [0.39, 7.4, 30.43], [3.12, 7.92, 30.13], [0.58, 2.89, 30.07], [5.54, 4.9, 30.11], [8.19, 10.04, 30.14], [6.79, 6.33, 29.07], [1.89, 6.54, 28.82], [1.96, 1.49, 29.03], [6.95, 1.38, 29.11], [9.67, 8.84, 29.16], [3.99, 4.03, 28.9], [9.23, 4.01, 28.98], [4.62, 8.95, 29.12], [0.43, 5.23, 27.77], [3.24, 0.08, 28.02], [8.06, 7.85, 28.09], [5.66, 2.82, 27.84], [8.49, 2.29, 27.83], [5.3, 7.34, 27.92], [3.3, 5.53, 27.65], [6.04, 0.11, 27.47], [0.73, 8.01, 27.6], [7.76, 5.08, 27.35], [2.81, 2.71, 27.46], [4.39, 1.41, 26.89], [9.34, 6.77, 26.73], [7.3, 3.26, 26.53], [6.42, 8.32, 26.6], [7.87, 7.55, 25.36]], "relaxed_positions_A": [[0.0, 2.52, 7.59], [2.52, 0.0, 7.91], [0.0, 2.53, 9.97], [10.08, 10.08, 10.87], [2.51, 2.52, 10.87], [2.52, 0.0, 11.75], [0.0, 2.52, 13.83], [2.52, 0.0, 14.19], [0.0, 2.52, 17.5], [2.52, 0.0, 17.86], [0.0, 2.52, 19.94], [0.04, 10.07, 20.71], [2.5, 2.59, 20.84], [2.39, 0.15, 21.89], [9.56, 2.76, 24.23], [2.16, -0.01, 24.25], [0.0, 7.57, 7.59], [2.52, 5.04, 7.91], [0.0, 7.57, 9.97], [10.08, 5.04, 10.87], [2.51, 7.56, 10.87], [2.52, 5.04, 11.75], [0.0, 7.56, 13.83], [2.52, 5.04, 14.19], [0.0, 7.56, 17.5], [2.52, 5.04, 17.86], [0.0, 7.56, 19.94], [0.03, 5.07, 20.94], [2.52, 7.5, 20.98], [2.53, 5.0, 21.49], [0.33, 7.31, 23.69], [2.28, 4.67, 25.68], [5.05, 2.52, 7.59], [7.56, 0.0, 7.91], [5.05, 2.53, 9.97], [5.04, 10.08, 10.87], [7.56, 2.52, 10.87], [7.56, 0.0, 11.75], [5.04, 2.52, 13.83], [7.56, 0.0, 14.19], [5.04, 2.52, 17.5], [7.56, 0.0, 17.86], [5.04, 2.52, 19.94], [4.96, -0.0, 20.91], [7.57, 2.58, 20.85], [7.59, 0.01, 21.65], [5.11, 2.51, 24.19], [7.81, 9.87, 24.0], [5.05, 7.57, 7.59], [7.56, 5.04, 7.91], [5.05, 7.57, 9.97], [5.04, 5.04, 10.87], [7.56, 7.56, 10.87], [7.56, 5.04, 11.75], [5.04, 7.56, 13.83], [7.56, 5.04, 14.19], [5.04, 7.56, 17.5], [7.56, 5.04, 17.86], [5.04, 7.56, 19.94], [4.96, 5.05, 20.74], [7.56, 7.59, 20.65], [7.44, 5.17, 21.62], [4.81, 7.97, 23.94], [7.3, 5.53, 23.97], [0.54, 0.48, 48.36], [1.54, 4.32, 47.14], [1.77, 9.46, 47.15], [4.5, 6.48, 46.81], [9.32, 1.18, 46.89], [2.69, 7.64, 46.37], [7.88, 9.92, 46.09], [0.9, 2.72, 46.17], [5.93, 5.17, 46.13], [0.31, 5.45, 46.04], [3.15, 0.34, 46.04], [5.16, 2.11, 45.88], [8.25, 2.63, 45.69], [5.49, 7.77, 45.6], [0.5, 10.08, 45.58], [3.15, 4.96, 46.04], [1.94, 1.48, 44.68], [6.75, 1.31, 44.9], [6.74, 6.35, 44.59], [1.77, 6.47, 44.69], [4.76, 3.77, 44.86], [9.01, 9.09, 44.54], [4.03, 9.03, 44.71], [9.59, 3.84, 44.68], [5.53, 9.98, 43.57], [8.16, 4.99, 43.6], [3.16, 2.95, 43.61], [0.51, 7.87, 43.65], [5.42, 5.46, 43.29], [3.24, 7.42, 43.36], [0.4, 2.38, 43.31], [8.29, 0.43, 43.25], [0.86, 5.16, 43.22], [5.96, 2.69, 43.23], [2.79, 0.14, 43.18], [7.84, 7.73, 43.28], [9.39, 6.43, 42.39], [4.39, 1.44, 42.41], [6.85, 9.3, 42.04], [1.83, 8.65, 42.06], [1.82, 3.61, 42.06], [6.84, 4.22, 42.05], [9.39, 1.42, 41.71], [4.33, 6.45, 41.72], [7.84, 2.71, 40.89], [2.78, 5.15, 40.89], [5.9, 7.76, 40.88], [0.85, 0.1, 40.89], [3.26, 2.37, 40.78], [5.43, 0.44, 40.78], [8.31, 5.47, 40.78], [0.38, 7.44, 40.78], [3.14, 7.9, 40.46], [0.52, 2.86, 40.46], [5.55, 5.0, 40.46], [8.17, 10.04, 40.46], [6.87, 6.45, 39.43], [1.83, 6.45, 39.43], [1.82, 1.41, 39.43], [6.87, 1.41, 39.43], [9.72, 8.98, 39.43], [4.01, 3.92, 39.43], [9.05, 3.92, 39.43], [4.68, 8.98, 39.43], [0.51, 5.0, 38.4], [3.13, 10.04, 38.39], [8.18, 7.9, 38.39], [5.56, 2.86, 38.39], [0.38, 0.45, 38.07], [8.3, 2.37, 38.07], [5.42, 7.43, 38.08], [3.27, 5.46, 38.08], [5.9, 0.1, 37.97], [0.86, 7.76, 37.97], [7.83, 5.14, 37.97], [2.79, 2.71, 37.97], [4.34, 1.41, 37.16], [9.39, 6.45, 37.17], [1.82, 4.26, 36.83], [6.87, 3.6, 36.82], [6.87, 8.64, 36.83], [1.82, 9.3, 36.82], [4.34, 6.45, 36.49], [9.39, 1.41, 36.48], [2.79, 7.75, 35.68], [7.83, 0.11, 35.68], [0.86, 2.71, 35.68], [5.9, 5.15, 35.68], [8.31, 7.41, 35.58], [0.38, 5.49, 35.58], [3.27, 0.42, 35.57], [5.42, 2.39, 35.57], [8.19, 2.85, 35.26], [5.56, 7.9, 35.26], [0.51, 10.04, 35.26], [3.13, 5.0, 35.26], [1.82, 1.41, 34.22], [6.87, 1.41, 34.22], [6.87, 6.45, 34.22], [1.82, 6.45, 34.22], [4.68, 3.94, 34.22], [9.05, 8.96, 34.22], [4.01, 8.96, 34.22], [9.72, 3.94, 34.22], [5.55, 10.05, 33.19], [8.17, 5.0, 33.19], [3.14, 2.86, 33.19], [0.52, 7.9, 33.19], [5.43, 5.49, 32.87], [3.26, 7.41, 32.87], [0.38, 2.39, 32.87], [8.31, 0.42, 32.87], [0.85, 5.15, 32.76], [5.9, 2.71, 32.77], [2.78, 0.1, 32.77], [7.83, 7.76, 32.76], [9.38, 6.43, 31.98], [4.35, 1.42, 31.97], [6.85, 9.28, 31.65], [1.82, 8.64, 31.62], [1.84, 3.63, 31.61], [6.87, 4.25, 31.63], [9.41, 1.42, 31.27], [4.31, 6.42, 31.27], [7.87, 2.71, 30.51], [2.74, 5.16, 30.41], [5.89, 7.71, 30.55], [0.85, 0.11, 30.32], [3.27, 2.4, 30.35], [5.44, 0.44, 30.39], [8.31, 5.45, 30.36], [0.38, 7.41, 30.41], [3.11, 7.91, 30.1], [0.55, 2.88, 30.05], [5.53, 4.93, 30.09], [8.18, 10.04, 30.11], [6.78, 6.35, 29.06], [1.86, 6.53, 28.83], [1.95, 1.5, 29.03], [6.93, 1.38, 29.1], [9.66, 8.83, 29.15], [3.97, 4.03, 28.9], [9.18, 4.0, 28.99], [4.62, 8.96, 29.11], [0.4, 5.24, 27.85], [3.24, 0.11, 28.06], [8.06, 7.84, 28.1], [5.64, 2.81, 27.89], [8.45, 2.29, 27.84], [5.31, 7.36, 27.92], [3.27, 5.53, 27.68], [6.02, 0.11, 27.51], [0.72, 7.99, 27.62], [7.74, 5.07, 27.41], [2.83, 2.71, 27.49], [4.39, 1.42, 26.92], [9.33, 6.75, 26.77], [7.27, 3.27, 26.56], [6.43, 8.33, 26.61], [7.88, 7.52, 25.41]], "largest_force_eV_per_A": 0.042}, "notes_on_the_results": {"known_limit": "Where our DFT code holds a lanthanide's 4f shell in the core, it uses pslibrary's PAW files with an added f projector. That projector was set by agreement with VASP, so a repeat in VASP isn't wholly independent. ", "warnings": ["Alone, the slab of Lu₂O₃ has states deep in its gap, as a face that isn't fully reconstructed does. Its bare levels, the dipole and the work may therefore be far from a real surface's, and so may the line-up where the crystals hardly bond.", "The joined cell has rearranged, moving an atom of Ba in Ba₂OTe by 1.6 Å, and another search could end elsewhere.", "The crystals have begun to react or mix, and the values include that. These atoms have lost at least half of their shortest bonds to their own crystal, and are bonded to the other: 1 Ba of Ba₂OTe (from O to O)."]}, "run_times": ["structure search with the learned potential PET-MAD and D3 (224 atoms): 1,013 s on 16 vCPUs (AMD EPYC).", "r²SCAN+rVV10 potentials and edges of a bulk crystal in our DFT code (8 atoms): 6 s on 16 vCPUs (AMD EPYC).", "HSE06 band edges of a bulk crystal in our DFT code (8 atoms): 8 s on 16 vCPUs (AMD EPYC).", "r²SCAN+rVV10 potentials and edges of a bulk crystal in our DFT code (40 atoms): 13 s on 16 vCPUs (AMD EPYC).", "HSE06 band edges of a bulk crystal in our DFT code (40 atoms): 102 s on 60 vCPUs (AMD EPYC).", "r²SCAN+rVV10 relaxation of a slab in our DFT code, 5 runs (160 to 224 atoms): 1,811 to 10,910 s each on 16 vCPUs (Intel Xeon).", "r²SCAN+rVV10 single point of a slab in our DFT code, 4 runs (160 to 224 atoms): 450 to 3,168 s each on 16 vCPUs (Intel Xeon).", "r²SCAN+rVV10 relaxation of a slab in our DFT code (64 atoms): 73 s on 16 vCPUs (Intel Xeon).", "r²SCAN+rVV10 single point of a slab in our DFT code (64 atoms): 40 s on 16 vCPUs (Intel Xeon)."]}